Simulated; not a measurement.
{"property": "cleavage with guests", "host": "Ir", "host_structure": "fcc", "plane": "(1 1 1)", "guest": "Fe on Ir sites", "coverage": "3.91 per nm², which is 1 in 4 of the plane's own cells", "series": ["The cleavage of fcc Ir on (1 1 1), with guests on Ir sites, 1 in 4 cells", "The cleavage of fcc Ir on (1 1 1), with Fe on Ir sites"], "definition": "The guests lie in an ordered sheet at the cut. The work of separation is the energy to part the crystal at a cut, per unit area, and so is the sum of the two new faces' energies. The rigid one moves the two sides apart with no atom relaxed, and the traction is its slope with the opening. The relaxed work's change for each guest is the guest's energy on the new face less that in the crystal, which is the segregation energy in Rice and Wang's theory of embrittlement. A negative one weakens the crystal. The number of guests is fixed, as in a fast fracture, and every cell is neutral. The relaxed work takes them from their lowest form in the crystal to their lowest on a face, and the rigid one parts the crystal as it has relaxed around them. The rigid values are those of one cut. The cut one layer further along, or one that leaves the guests on the other half, can be weaker. Other defects of the same atoms in the crystal, such as an interstitial guest beside a vacancy, weren't searched, and may be lower. The z axis is the plane's normal, so a slab's upper face is (1 1 1).", "method": "r²SCAN in VASP 6.6.1 (a patched build), on 28 sites that are 15.5 Å thick, in a cell of 5.44 × 5.44 Å at 60°, with about 12.5 Å of vacuum once they're apart. The learned potential PET-MAD ranked the plane's cuts, of which r²SCAN's lowest was taken, and searched the clean faces for a reconstruction in this cell. It then relaxed the guest from the faces' outermost Ir sites, and from each sort of Ir site in the crystal, in 22 relaxations. r²SCAN relaxed the lowest forms, and every value and structure here is DFT's. In the crystal the plane's lattice and the cell's lean were held, and its height relaxed on the coarser mesh, so the traction at no opening isn't quite zero. The guest started from 9 and 3 μB, which VASP spreads over all its valence electrons, so that its d shell gets under half. In the guest's relaxations, the host's own atoms were given moments only on a face whose clean form has some. Proposed forms in which a layer peels off, or a whole dense plane of a clean face slides onto other sites, were left out, since in a metastable crystal they begin another phase. The slab's middle, with 4 of its atoms, was held as in the crystal. The rest was relaxed on 25 k-points, and the energy is on 75 k-points, with Methfessel–Paxton smearing of 0.16 eV and, where its faces differ, a dipole correction. A relaxation had that only if the slab has a gap and its two vacuum levels differ by over 1 eV. The closed cell has the same points in the plane, and its cut was opened by lengthening its third vector, with fewer points along that as it opens, which can move the curve's tail by up to 3% of the work. All values are from plane waves to 600 eV and the PAW datasets Ir_sv_GW and Fe_sv_GW. Stresses were corrected for the basis's Pulay stress. Moments, parallel on each face, were tried on any d elements among the atoms that lose bonds. A magnetic state is given if it's over 4 meV lower, so where moments are just setting in, a traction can be too high by a few per cent of the peak. PBEsol, RPBE and r²SCAN+rVV10 repeated the key energies, and the traction at r²SCAN's peak, as single points on its structures, strained to their own lattices, but for r²SCAN+rVV10, which is on r²SCAN's. The other functionals had the starting moments of r²SCAN's magnetic states, and tried no others. Bader's charges are from critic2. Neighbours are listed out to 3.32 Å, or to 1.22 times the nearest one's distance if that is more, and gaps are those on the k-mesh. There is no spin–orbit coupling, zero-point motion or temperature.", "known_errors": "On the cases calculated so far, the main method missed its check against published measurements, most of them taken from abstracts or at second hand: against solutes' measured enthalpies of segregation to elements' surfaces, the sign was right in 63 of 69. The size was off by 85% (0.33 eV) at the median of 30, and typically 1.7 times the measured one, and the order was right in 87% of the pairs whose measurements differ by over 30%. In a few tests, a finer k-mesh, a thicker slab or single points in a second code, our DFT code, moved a guest's change in the relaxed work by about 0.01 eV, or under 1% of its cell's work. A harder search of 9 random cases moved none by over 0.01 eV. Those forms are included, but a face, or a guest on a site, may have a lower one too. The changes in the rigid work and the traction depend far more on the guest's form, and on how it lies to the cut: with N in AlN, two equally low forms give the first as 0.0 and −1.0 eV. ", "change_in_the_relaxed_work_eV_per_guest": {"r2SCAN": 0.12, "PBEsol": 0.1, "RPBE": 0.1, "r2SCAN+rVV10": 0.06}, "agreement_on_that_change": "The methods agree on the sign. They span 0.06 eV, or 63% of their mean size.", "change_in_the_relaxed_work_percent": {"r2SCAN": 1.5, "PBEsol": 1.2, "RPBE": 1.5, "r2SCAN+rVV10": 0.7}, "change_in_the_rigid_work_eV_per_guest": {"r2SCAN": 0.16, "PBEsol": 0.14, "RPBE": 0.13, "r2SCAN+rVV10": 0.1}, "change_in_the_peak_traction_percent": {"r2SCAN": -1.7, "PBEsol": -2.2, "RPBE": -2.3, "r2SCAN+rVV10": -1.9}, "agreement_on_the_traction's_change": "The methods agree on the sign. They span 0.6 percentage points, or 30% of their mean size.", "relaxed_work_of_separation_J_per_m2": {"with_guests": {"r2SCAN": 5.11, "PBEsol": 5.39, "RPBE": 4.21, "r2SCAN+rVV10": 5.94}, "clean": {"r2SCAN": 5.04, "PBEsol": 5.33, "RPBE": 4.15, "r2SCAN+rVV10": 5.9}}, "peak_traction_GPa": {"with_guests": {"r2SCAN": 41.7, "PBEsol": 43.7, "RPBE": 36.5, "r2SCAN+rVV10": 44.2}, "clean": {"r2SCAN": 42.5, "PBEsol": 44.7, "RPBE": 37.3, "r2SCAN+rVV10": 45.1}}, "cut": {"bonds_broken_in_the_cell": "12 Ir–Ir of 2.72 Å", "outermost_atoms": "4 Ir on both faces", "gap_between_its_atomic_planes_ang": 2.22}, "perfect_crystal_r2SCAN": {"space_group": "Fm-3m (225)", "conventional_cell_to_which_the_indices_refer": {"a_ang": 3.843}, "atoms": [{"element": "Ir", "neighbours_ang": "12 Ir at 2.718", "bader_charge_e": 0.0}]}, "guest_in_the_crystal_r2SCAN": {"distance_from_the_cut's_middle_ang": 1.1, "neighbours_ang": "6 Ir at 2.702, 6 Ir at 2.718", "bader_charge_e": 0.95, "moment_muB": 3.36, "expansion_along_the_normal_on_the_coarser_mesh_ang": -0.01, "that_on_the_finer_mesh_estimated_from_its_remaining_stress_ang": -0.03, "starts_on_the_coarser_mesh": [{"start": "one of the search's, from 9 μB on the guest", "ended": "as the one given"}, {"start": "one of the search's, from 3 μB on the guest", "energy_eV": 0.0}], "structure": {"cell_ang": [[5.435, 0.0, 0.0], [2.718, 4.707, 0.0], [-2.718, -1.569, 15.526]], "atoms_ang": ["Ir 1.359 0.785 1.087", "Ir 2.718 1.569 3.317", "Ir 4.077 2.354 5.541", "Ir 5.436 3.138 7.768", "Ir 6.794 3.923 9.969", "Ir 8.153 4.707 12.217", "Ir 2.718 3.138 1.091", "Ir 4.077 3.922 3.317", "Ir 5.436 4.707 5.541", "Ir 6.794 5.492 7.768", "Ir 8.154 6.276 9.991", "Ir 9.512 7.061 12.217", "Ir 10.871 7.845 14.417", "Ir 4.077 0.785 1.091", "Ir 5.435 1.569 3.317", "Ir 6.794 2.354 5.541", "Ir 8.153 3.138 7.768", "Ir 9.512 3.924 9.991", "Ir 10.871 4.707 12.217", "Ir 12.230 5.492 14.417", "Ir 5.435 3.138 1.091", "Ir 6.794 3.923 3.339", "Ir 8.153 4.707 5.541", "Ir 9.512 5.492 7.767", "Ir 10.870 6.276 9.991", "Ir 12.230 7.061 12.222", "Ir 13.589 7.845 14.417", "Fe 9.512 5.492 14.417"]}}, "guest_on_a_face_r2SCAN": {"face": "upper", "height_over_the_host's_outermost_atom_ang": 0.06, "neighbours_ang": "3 Ir at 2.703, 6 Ir at 2.718", "bader_charge_e": 0.86, "moment_muB": 3.38, "work_function_eV": {"upper_face": 5.37, "lower_face": 5.53}, "moment_muB_per_cell": 3.73, "starts_on_the_coarser_mesh": [{"start": "one of the search's, from 9 μB on the guest", "ended": "as the one given"}, {"start": "one of the search's, from 3 μB on the guest", "energy_eV": 0.0}], "structure": {"cell_ang": [[5.435, 0.0, 0.0], [2.718, 4.707, 0.0], [0.0, 0.0, 25.8]], "atoms_ang": ["Ir 1.359 0.784 6.298", "Ir 2.719 1.569 8.462", "Ir 4.077 2.353 10.680", "Ir 5.436 3.138 12.907", "Ir 6.795 3.922 15.102", "Ir 8.161 4.711 17.354", "Ir 2.719 3.137 6.301", "Ir 4.077 3.921 8.462", "Ir 5.436 4.707 10.673", "Ir 6.795 5.491 12.907", "Ir 8.154 6.276 15.141", "Ir 9.513 7.051 17.354", "Ir 10.880 7.840 19.504", "Ir 4.077 0.785 6.301", "Ir 5.435 1.569 8.462", "Ir 6.795 2.353 10.673", "Ir 8.154 3.138 12.907", "Ir 9.513 3.923 15.141", "Ir 10.864 4.711 17.354", "Ir 12.230 5.501 19.504", "Ir 5.435 3.137 6.301", "Ir 6.795 3.922 8.464", "Ir 8.154 4.707 10.673", "Ir 9.513 5.491 12.907", "Ir 10.871 6.276 15.141", "Ir 12.230 7.060 17.371", "Ir 13.581 7.840 19.504", "Fe 9.513 5.491 19.561"]}}, "clean_slab_r2SCAN": {"work_function_eV": 5.52, "largest_move_from_the_crystal's_sites_ang": 0.06}, "rigid_opening_with_guests_r2SCAN": {"columns": ["opening_ang", "energy_J_per_m2", "traction_GPa", "largest_moment_muB"], "rows": ["0 | 0.0 | 0.59 | 3.36", "0.25 | 0.541 | 35.8 | 3.43", "0.45 | 1.338 | 41.7 | 3.45", "0.65 | 2.152 | 38.8 | 3.46", "0.9 | 3.028 | 31.0 | 3.45", "1.4 | 4.177 | 16.0 | 3.42", "2.2 | 4.916 | 4.57 | 3.39", "apart | 5.214 | – | 3.38"]}, "rigid_opening_clean_r2SCAN": {"columns": ["opening_ang", "energy_J_per_m2", "traction_GPa"], "rows": ["0 | 0.0 | 0.13", "0.25 | 0.559 | 36.9", "0.45 | 1.374 | 42.5", "0.65 | 2.193 | 38.8", "0.9 | 3.059 | 30.3", "1.4 | 4.162 | 15.0", "2.2 | 4.844 | 4.21", "apart | 5.117 | –"]}, "run_times": ["r²SCAN relaxation of the crystal, in VASP (1 atoms): 229 s on 16 vCPUs (AMD EPYC).", "a search of cuts and their faces on the learned potential PET-MAD (7 atoms): 72 s on 16 vCPUs (Intel Xeon).", "r²SCAN relaxation of a slab, in VASP (7 atoms): 129 s on 16 vCPUs (AMD EPYC).", "r²SCAN trial of moments, in VASP (7 atoms): 237 s on 16 vCPUs (Intel Xeon).", "r²SCAN relaxation of a slab, from a shake, in VASP (7 atoms): 463 s on 16 vCPUs (Intel Xeon).", "a search of faces in a wider cell on the learned potential PET-MAD (28 atoms): 228 s on 16 vCPUs (AMD EPYC).", "r²SCAN relaxation of a slab, in VASP, 3 runs (28 atoms): 318 to 9,086 s each on 32 vCPUs (AMD EPYC).", "r²SCAN trial of moments, in VASP (28 atoms): 802 s on 32 vCPUs (AMD EPYC).", "r²SCAN relaxation of a slab, from a shake, in VASP (28 atoms): 2,228 s on 32 vCPUs (AMD EPYC).", "a search of a guest's sites on the learned potential PET-MAD (28 atoms): 75 s on 16 vCPUs (AMD EPYC).", "r²SCAN single point of the closed cell, in VASP, 3 runs (28 atoms): 291 to 8,926 s each on 32 vCPUs (AMD EPYC, Intel Xeon).", "r²SCAN single point of a slab, in VASP, 4 runs (28 atoms): 867 to 4,179 s each on 32 vCPUs (AMD EPYC, Intel Xeon).", "r²SCAN single point of a partly opened cut, in VASP, 12 runs (28 atoms): 610 to 15,218 s each on 32 vCPUs (AMD EPYC, Intel Xeon).", "PBEsol relaxation of the crystal, in VASP (1 atoms): 30 s on 16 vCPUs (AMD EPYC).", "PBEsol single point of the closed cell, in VASP, 3 runs (28 atoms): 295 to 5,315 s each on 32 vCPUs (AMD EPYC).", "PBEsol single point of a slab, in VASP, 6 runs (28 atoms): 320 to 5,621 s each on 32 vCPUs (AMD EPYC, Intel Xeon).", "PBEsol single point of a partly opened cut, in VASP, 3 runs (28 atoms): 283 to 5,903 s each on 32 vCPUs (AMD EPYC, Intel Xeon).", "RPBE relaxation of the crystal, in VASP (1 atoms): 33 s on 16 vCPUs (AMD EPYC).", "RPBE single point of the closed cell, in VASP, 3 runs (28 atoms): 279 to 3,030 s each on 32 vCPUs (AMD EPYC, Intel Xeon).", "RPBE single point of a slab, in VASP, 5 runs (28 atoms): 313 to 3,086 s each on 32 vCPUs (AMD EPYC, Intel Xeon).", "RPBE single point of a partly opened cut, in VASP, 3 runs (28 atoms): 412 to 4,761 s each on 32 vCPUs (AMD EPYC).", "r²SCAN+rVV10 single point of the closed cell, in VASP, 2 runs (28 atoms): 389 to 12,635 s each on 32 vCPUs (AMD EPYC, Intel Xeon).", "r²SCAN+rVV10 single point of a slab, in VASP, 4 runs (28 atoms): 949 to 2,656 s each on 32 vCPUs (AMD EPYC, Intel Xeon).", "r²SCAN+rVV10 single point of a partly opened cut, in VASP, 2 runs (28 atoms): 936 to 2,849 s each on 32 vCPUs (AMD EPYC, Intel Xeon).", "r²SCAN relaxation of the crystal with its guest, in VASP, 2 runs (28 atoms): 5,125 to 6,687 s each on 32 vCPUs (AMD EPYC)."]}